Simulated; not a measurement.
{"series": "A film of polar (Pca2₁) Hf₀.₅Zr₀.₅O₂ (001), 8 cation planes thick, at the polar bulk's lattice, between Rh(110) electrodes, polarised upwards, with one O vacancy", "what_changes": "the defect's depth, from the bottom", "about": "These values are gathered from the members' own records, and the series may have further members that aren't given here. A pair of members is compared in the methods that have both. The methods disagree on it if two put it in opposite orders, each by more than any stated margin, and it's otherwise too close to tell if one is within that margin. Signs are counted likewise. A percentage is null where the mean size is within the margin. Agreement between methods doesn't show that they're right.", "quantities": [{"quantity": "the energy to make the defect, in eV, against half of O₂", "methods_and_checks": ["Each is a shorted, periodic stack at 0 K, relaxed in r²SCAN+rVV10 in VASP from one domain, with interfaces that the learned potential PET-MAD proposed. The other methods are single points on that structure. The electrodes are strained onto the film, by amounts and in cells that can differ between members. An alloy is one ordered arrangement. A stack with an electrode of pure Fe, Co or Ni has collinear spin, and any other has no spin, even if it's magnetic. A defect can trade electrons with the electrodes, and a charged one is then a sheet of charge, which can cost more than a dilute one would. These energies have no measured values to be checked against. Faces of nearly the same energy can have very different barriers, and the search can miss a lower one. Between HfO₂, Hf₀.₅Zr₀.₅O₂ and ZrO₂ on one electrode, beyond the usual shift between those films, 30% of the barriers differed by over 0.25 eV (14% of their mean), and the worst by 2.5 eV, which can reverse the change on switching. So such a difference may come from the face that was found, and not from the film or electrode."], "members": [{"member": "in the outermost layer at the bottom face", "note": "There is one in 79 Å², and the emptied site is -1.1 Å above the bottom cation plane.", "r²SCAN+rVV10": 3.6, "PBEsol": 3.29, "LDA": 3.6, "RPBE": 3.2}, {"member": "in the outermost layer at the top face", "note": "There is one in 79 Å², and the emptied site is 18.0 Å above the bottom cation plane.", "r²SCAN+rVV10": 4.08, "PBEsol": 3.69, "LDA": 4.07, "RPBE": 3.29}], "agreement": {"margin": 0.05, "all methods": {"on_each_member's_sign": {"agree": 2, "disagree": 0}, "on_each_pair's_order": {"agree": 1, "disagree": 0}}, "PBEsol against r²SCAN+rVV10": {"on_each_member's_sign": {"agree": 2, "disagree": 0}, "on_each_pair's_order": {"agree": 1, "disagree": 0}, "mean_difference": -0.35, "mean_absolute_difference_as_percent_of_the_mean_size": 9.1, "mean_absolute_difference_in_changes_between_members_as_percent_of_their_mean_size": 16.7}, "LDA against r²SCAN+rVV10": {"on_each_member's_sign": {"agree": 2, "disagree": 0}, "on_each_pair's_order": {"agree": 1, "disagree": 0}, "mean_difference": -0.005, "mean_absolute_difference_as_percent_of_the_mean_size": 0.1, "mean_absolute_difference_in_changes_between_members_as_percent_of_their_mean_size": 2.1}, "RPBE against r²SCAN+rVV10": {"on_each_member's_sign": {"agree": 2, "disagree": 0}, "on_each_pair's_order": {"agree": 1, "disagree": 0}, "mean_difference": -0.595, "mean_absolute_difference_as_percent_of_the_mean_size": 15.5, "mean_absolute_difference_in_changes_between_members_as_percent_of_their_mean_size": 81.3}}}]}